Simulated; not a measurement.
{"formula": "CrSb2Se4", "space_group": "C2/m", "property": "plasma frequency and Fermi velocity", "method": {"name": "r²SCAN+rVV10", "program": "The DFT code and BoltzTraP2 26.3.1", "known_error": "In our tests on 28 metals, its plasma frequencies missed the measured ones by 13% in the median and were mostly too high, most of all in the magnets Fe and FeSn, at 1.7 and 2.6 times the measured."}, "notes": ["BoltzTraP2 interpolated the bands from 464 irreducible k-points. The sums over the Fermi surface are at 300 K, without spin–orbit coupling. The plasma frequency is Drude's, unscreened. All electrons are taken to have one mean free path λ, which isn't calculated. Correlations that make electrons heavier are left out.", "These are the figures of the magnetic order that is given, and can change much with that order.", "The remaining notes are on the crystal's structure and ground state.", "Without a U, r²SCAN+rVV10 can turn an insulating sulfide or selenide with moments into a metal, as r²SCAN did GaV₄S₈ in our tests, though most such metals had no gap in HSE06 either.", "r²SCAN+rVV10 can give a metal moments that are too large, or that the real one lacks, and can choose the wrong order."], "structure": {"cell": {"a": 12.977, "b": 3.991, "c": 15.242, "beta": 115.29}, "sites": [["Cr", "2a", 0, 0, 0], ["Cr", "2c", 0, 0, 0.5], ["Sb", "4i", 0.2283, 0, 0.3756], ["Sb", "4i", 0.3541, 0, 0.1335], ["Se", "4i", 0.0132, 0, 0.171], ["Se", "4i", 0.1608, 0, 0.673], ["Se", "4i", 0.345, 0, 0.9576], ["Se", "4i", 0.3993, 0, 0.5518]], "relaxed_in": "r²SCAN+rVV10", "starting_structure": "a guess, made by putting other elements into another crystal's structure, and relaxing or resizing it with learned potentials"}, "values": {"plasma_frequency_eV": 1.51, "rms_fermi_velocity_1e5_m_per_s": 3.43, "resistivity_times_mean_free_path_1e-16_ohm_m2": 78.5, "lowest_plasma_frequency_eV": 0.94, "highest_plasma_frequency_eV": 1.87, "resistivity_times_mean_free_path_along_best_axis_1e-16_ohm_m2": 56.1, "resistivity_times_mean_free_path_along_worst_axis_1e-16_ohm_m2": 156, "spin_polarisation_of_current_percent": 100}, "ground_state": {"method": "r²SCAN+rVV10", "program": "dft", "energy_above_hull_meV_per_atom": 83, "magnetic_order": "ferromagnetic"}, "notes_on_the_results": {"notes": ["The plasma frequency is 1.87 eV along b, 1.55 along a and 0.94 normal to the ab plane, with a root mean square of 1.51.", "The resistivity times λ is 56.1 × 10⁻¹⁶ Ω m² along b, 71.6 along a and 156 normal to the ab plane, with a harmonic mean of 78.5.", "The mean plasma frequency is 1.51 eV for the majority spin and 0.00 eV for the minority spin, which add in squares. In these sums the two spins have 0.19 and 0.00 states per eV and atom. With one relaxation time, the current's spin polarisation is 100%, in favour of the majority spin."]}, "run_times": {"this_property": ["r²SCAN+rVV10 single point with band energies, 5 runs (14 atoms, 320 k-points, spin-polarised): from 57 s (bands at 62 k-points) to 2.0 min (bands at 320 k-points) on 16 vCPUs (AMD EPYC), summing to 7.3 min.", "BoltzTraP2, band interpolation and Boltzmann transport, 3 runs (14 atoms): from 2 s (7 bands, 62 irreducible k-points) to 3 s (8 bands, 464 irreducible k-points) on 4 vCPUs (Intel Xeon), summing to 8 s.", "Together these used 2.0 vCPU-hours."]}}